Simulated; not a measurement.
{"series": "added X (7.2 per nm², or 3/4 for each (1×1) cell of the unreconstructed face), on bare ZrN(100)", "what_changes": "the halogen X", "about": "These values are gathered from the members' own records, and the series may have further members that aren't given here. A pair of members is compared in the methods that have both. The methods disagree on it if two put it in opposite orders, each by more than any stated margin, and it's otherwise too close to tell if one is within that margin. Signs are counted likewise. A percentage is null where the mean size is within the margin. Agreement between methods doesn't show that they're right.", "quantities": [{"quantity": "the mean energy of 1/2 X₂(g) → X(surface), in eV", "methods_and_checks": ["r²SCAN+rVV10, on the lowest structures that a search on learned potentials and DFT's relaxations found. A mean or a change counts from the starting surface. RPBE and rev-vdW-DF2 are single points on the r²SCAN+rVV10 structures and lattice, and of those only rev-vdW-DF2 has dispersion. The cell keeps the untreated lattice, so a modified layer can be strained. Energies have no zero-point, thermal or spin–orbit terms, and none is a barrier. These values haven't been checked against measurements."], "members": [{"member": "F", "note": "The added atoms lie on the surface, and break none of its back bonds.", "r²SCAN+rVV10": -4.99, "RPBE": -4.44, "rev-vdW-DF2": -4.65}, {"member": "Cl", "note": "The added atoms lie on the surface, and break none of its back bonds.", "r²SCAN+rVV10": -3.09, "RPBE": -2.36, "rev-vdW-DF2": -2.74}, {"member": "Br", "note": "The added atoms lie on the surface, and break none of its back bonds.", "r²SCAN+rVV10": -2.72, "RPBE": -1.89, "rev-vdW-DF2": -2.37}, {"member": "I", "note": "The added atoms lie on the surface, and break none of its back bonds.", "r²SCAN+rVV10": -2.09, "RPBE": -1.21, "rev-vdW-DF2": -1.8}], "agreement": {"margin": 0.03, "all methods": {"on_each_member's_sign": {"agree": 4, "disagree": 0}, "on_each_pair's_order": {"agree": 6, "disagree": 0}}, "RPBE against r²SCAN+rVV10": {"on_each_member's_sign": {"agree": 4, "disagree": 0}, "on_each_pair's_order": {"agree": 6, "disagree": 0}, "mean_difference": 0.748, "mean_absolute_difference_as_percent_of_the_mean_size": 23.2, "mean_absolute_difference_in_changes_between_members_as_percent_of_their_mean_size": 12.0}, "rev-vdW-DF2 against r²SCAN+rVV10": {"on_each_member's_sign": {"agree": 4, "disagree": 0}, "on_each_pair's_order": {"agree": 6, "disagree": 0}, "mean_difference": 0.332, "mean_absolute_difference_as_percent_of_the_mean_size": 10.3, "mean_absolute_difference_in_changes_between_members_as_percent_of_their_mean_size": 2.1}}}, {"quantity": "the change of the work function, in eV", "methods_and_checks": ["r²SCAN+rVV10, on the lowest structures that a search on learned potentials and DFT's relaxations found. A mean or a change counts from the starting surface. RPBE and rev-vdW-DF2 are single points on the r²SCAN+rVV10 structures and lattice, and of those only rev-vdW-DF2 has dispersion. The cell keeps the untreated lattice, so a modified layer can be strained. Energies have no zero-point, thermal or spin–orbit terms, and none is a barrier. These values haven't been checked against measurements."], "members": [{"member": "F", "r²SCAN+rVV10": 3.94, "RPBE": 3.9, "rev-vdW-DF2": 3.66}, {"member": "Cl", "r²SCAN+rVV10": 3.53, "RPBE": 3.52, "rev-vdW-DF2": 3.21}, {"member": "Br", "r²SCAN+rVV10": 3.19, "RPBE": 3.13, "rev-vdW-DF2": 2.84}, {"member": "I", "r²SCAN+rVV10": 2.76, "RPBE": 2.66, "rev-vdW-DF2": 2.35}], "agreement": {"margin": 0.03, "all methods": {"on_each_member's_sign": {"agree": 4, "disagree": 0}, "on_each_pair's_order": {"agree": 6, "disagree": 0}}, "RPBE against r²SCAN+rVV10": {"on_each_member's_sign": {"agree": 4, "disagree": 0}, "on_each_pair's_order": {"agree": 6, "disagree": 0}, "mean_difference": -0.0525, "mean_absolute_difference_as_percent_of_the_mean_size": 1.6, "mean_absolute_difference_in_changes_between_members_as_percent_of_their_mean_size": 7.5}, "rev-vdW-DF2 against r²SCAN+rVV10": {"on_each_member's_sign": {"agree": 4, "disagree": 0}, "on_each_pair's_order": {"agree": 6, "disagree": 0}, "mean_difference": -0.34, "mean_absolute_difference_as_percent_of_the_mean_size": 10.1, "mean_absolute_difference_in_changes_between_members_as_percent_of_their_mean_size": 10.8}}}, {"quantity": "the energy to take off ZrX(g), in eV", "methods_and_checks": ["r²SCAN+rVV10. Each value is one local removal from the lowest structure that a search found, with ligands from within 5 Å. What stays behind was only relaxed, so a value is an upper bound, and can jump by several eV between members with the atom that was within reach and how well its hole heals. All the methods share those structures, so their agreement doesn't make such a jump a trend in etching. None has been checked against a measurement. RPBE and rev-vdW-DF2 are single points on the r²SCAN+rVV10 structures and lattice, and of those only rev-vdW-DF2 has dispersion. The cell keeps the untreated lattice, so a modified layer can be strained. Energies have no zero-point, thermal or spin–orbit terms, and none is a barrier."], "members": [{"member": "F", "note": "Bonds cut: 5 Zr–N. It had 1 of its 1 ligand already.", "r²SCAN+rVV10": 7.81, "RPBE": 6.61, "rev-vdW-DF2": 8.01}, {"member": "Cl", "note": "Bonds cut: 5 Zr–N. It had 1 of its 1 ligand already.", "r²SCAN+rVV10": 7.91, "RPBE": 6.38, "rev-vdW-DF2": 8.28}, {"member": "Br", "note": "Bonds cut: 5 Zr–N and 1 Zr–Br. It had 1 of its 1 ligand already.", "r²SCAN+rVV10": 7.68, "RPBE": 5.91, "rev-vdW-DF2": 8.08}, {"member": "I", "note": "Bonds cut: 5 Zr–N and 1 Zr–I. It had 1 of its 1 ligand already.", "r²SCAN+rVV10": 7.22, "RPBE": 5.43, "rev-vdW-DF2": 7.76}], "agreement": {"margin": 0.03, "all methods": {"on_each_member's_sign": {"agree": 4, "disagree": 0}, "on_each_pair's_order": {"agree": 4, "disagree": 2}}, "RPBE against r²SCAN+rVV10": {"on_each_member's_sign": {"agree": 4, "disagree": 0}, "on_each_pair's_order": {"agree": 5, "disagree": 1}, "mean_difference": -1.57, "mean_absolute_difference_as_percent_of_the_mean_size": 20.5, "mean_absolute_difference_in_changes_between_members_as_percent_of_their_mean_size": 91.4}, "rev-vdW-DF2 against r²SCAN+rVV10": {"on_each_member's_sign": {"agree": 4, "disagree": 0}, "on_each_pair's_order": {"agree": 5, "disagree": 1}, "mean_difference": 0.377, "mean_absolute_difference_as_percent_of_the_mean_size": 4.9, "mean_absolute_difference_in_changes_between_members_as_percent_of_their_mean_size": 47.7}}}, {"quantity": "the energy to take off ZrX₄(g), in eV", "methods_and_checks": ["r²SCAN+rVV10. Each value is one local removal from the lowest structure that a search found, with ligands from within 5 Å. What stays behind was only relaxed, so a value is an upper bound, and can jump by several eV between members with the atom that was within reach and how well its hole heals. All the methods share those structures, so their agreement doesn't make such a jump a trend in etching. None has been checked against a measurement. RPBE and rev-vdW-DF2 are single points on the r²SCAN+rVV10 structures and lattice, and of those only rev-vdW-DF2 has dispersion. The cell keeps the untreated lattice, so a modified layer can be strained. Energies have no zero-point, thermal or spin–orbit terms, and none is a barrier."], "members": [{"member": "F", "note": "Bonds cut: 5 Zr–N and 4 Zr–F. It had none of its 4 ligands, and took 4 from other atoms.", "r²SCAN+rVV10": 4.47, "RPBE": 2.47, "rev-vdW-DF2": 3.94}, {"member": "Cl", "note": "Bonds cut: 5 Zr–N and 3 Zr–Cl. It had 1 of its 4 ligands, and took 3 from other atoms.", "r²SCAN+rVV10": 4.88, "RPBE": 1.86, "rev-vdW-DF2": 4.47}, {"member": "Br", "note": "Bonds cut: 5 Zr–N and 5 Zr–Br. It had 2 of its 4 ligands, and took 2 from other atoms.", "r²SCAN+rVV10": 5.03, "RPBE": 1.65, "rev-vdW-DF2": 4.61}, {"member": "I", "note": "Bonds cut: 5 Zr–N and 6 Zr–I. It had 1 of its 4 ligands, and took 3 from other atoms.", "r²SCAN+rVV10": 4.5, "RPBE": 0.89, "rev-vdW-DF2": 4.26}], "agreement": {"margin": 0.03, "all methods": {"on_each_member's_sign": {"agree": 4, "disagree": 0}, "on_each_pair's_order": {"agree": 2, "disagree": 4}}, "RPBE against r²SCAN+rVV10": {"on_each_member's_sign": {"agree": 4, "disagree": 0}, "on_each_pair's_order": {"agree": 2, "disagree": 3, "too_close_to_tell": 1}, "mean_difference": -3.0, "mean_absolute_difference_as_percent_of_the_mean_size": 63.6, "mean_absolute_difference_in_changes_between_members_as_percent_of_their_mean_size": 251.9}, "rev-vdW-DF2 against r²SCAN+rVV10": {"on_each_member's_sign": {"agree": 4, "disagree": 0}, "on_each_pair's_order": {"agree": 5, "disagree": 0, "too_close_to_tell": 1}, "mean_difference": -0.4, "mean_absolute_difference_as_percent_of_the_mean_size": 8.5, "mean_absolute_difference_in_changes_between_members_as_percent_of_their_mean_size": 42.7}}}]}